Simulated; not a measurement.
{"material": "P4/nmm SnO(001) on R-3m KLaO₂(10-14)", "family": "junctions of semiconductors and insulators", "design": {"substrate": "KLaO2", "film": "SnO", "fit": 1}, "method": "One abrupt interface between two stoichiometric slabs in vacuum, at 0 K, with the film strained to the substrate. Indices are on the axes of each space group's standard setting. Each crystal was relaxed beforehand in r²SCAN+rVV10 in VASP. The learned potential PET-MAD ranked its faces and endings, and with D3 chose the arrangement, and but for magnetic metals and some other magnets set the film's thinning and inner displacements and each slab's far face, which DFT holds as they are. r²SCAN+rVV10 in our DFT code (PAW, 480 eV, dipole correction) relaxed up to 6 Å on each side of the interface, and the same atoms of each slab alone, for up to three pairs of endings. The values are those of the pair with the highest work of separation less the cost of its two cuts, which is the potential's less what the bare slabs gain in DFT. Band edges are those of the unstrained bulk crystals in HSE06, plus any spin–orbit shift from r²SCAN in VASP, lined up by the atoms' potentials in each slab's middle, and followed to the interface along any field there.", "check_against_measurements": {"summary": "The valence offsets were compared with published measurements on 103 pairs, whatever face was measured, and the conduction offsets on 40, many of them derived from measured gaps. They were 0.91 and 0.93 eV off (root mean square). Half of the valence offsets were within 0.38 eV, but 19 missed by over 1 eV, and the worst by 3.9 eV. Sorted afterwards, those with a face that is said to be made neutral by a partly filled plane, or with a warning of a field, did no better than predicting no change, and those with a gap of over 6 eV were about 1.2 eV off. The work and the dipole are unchecked. About a fifth of the library was added after this comparison: most of its magnets, ordered alloys and semimetals, every crystal of over 24 atoms, and those with Pr, Nd or a noble gas.", "properties": {"valence offset": {"bar": "missed, with a mean error in a change of 0.92 eV, against a bar of 0.35 and 1.76 for predicting no change", "least_change_taken_as_resolved": "0.95 eV"}, "conduction offset": {"bar": "missed, with a mean error in a change of 0.70 eV, against a bar of 0.35 and 1.42 for predicting no change", "least_change_taken_as_resolved": "0.95 eV"}}}, "known_limit": "Our DFT code often warns that a k-mesh, which is shifted off Γ, lacks the crystal's symmetry. For 107 bulk crystals with that warning, the HSE06 gaps were within 0.1 eV of VASP's. Its effect on the slabs is untested.", "warnings": ["Nothing tests how far the two crystals would react in time, or whether this interface could be grown. Other faces, endings or oxygen contents can give very different values."], "caution": "Some of these results are doubtful; see the notes after them.", "substrate": {"formula": "KLaO2", "space_group": "R-3m", "lattice_lengths_A": [3.703, 3.703, 18.497], "face": "(10-14)", "cells_in_the_ending": 1, "outer_planes_before_relaxing": "KLaO, O at 0.4 Å, KLaO at 2.8 Å", "on_the_relaxed_bare_face": "each element's outermost atom lies at a depth of 0.0 Å for K, 0.1 Å for O and 0.1 Å for La", "hse06_gap_eV": 5.13, "r2scan_rvv10_gap_without_spin_orbit_coupling_eV": 4.18, "spin_orbit_coupling_included": true, "bare_ionisation_energy_eV": 4.73, "bare_electron_affinity_eV": -0.4}, "film": {"formula": "SnO", "space_group": "P4/nmm", "lattice_lengths_A": [3.797, 3.797, 4.771], "face": "(001)", "cells_in_the_ending": 1, "outer_planes_before_relaxing": "Sn, O₂ at 1.2 Å, Sn at 2.3 Å", "on_the_relaxed_bare_face": "each element's outermost atom lies at a depth of 0.0 Å for Sn and 1.2 Å for O", "note": "The lattice lengths are the unstrained crystal's, and the bare levels the strained film's.", "hse06_gap_eV": 0.24, "r2scan_rvv10_gap_without_spin_orbit_coupling_eV": -0.01, "spin_orbit_coupling_included": true, "bare_ionisation_energy_eV": 4.38, "bare_electron_affinity_eV": 4.14}, "fit": "2 cells of SnO(001) on 1 of KLaO₂(10-14), with [100] along [1-210], in 27.8 Å² and 68 atoms; the film is strained by −1.2% and −2.5% in the plane and +1.5% along its normal", "values": {"valence_offset_eV": 0.61, "conduction_offset_eV": -4.27, "work_of_separation_J_per_m2": 0.3, "shortest_distance_across_A": 3.63, "interface_dipole_eV": 0.27, "alignment": "straddling (type I), with the lower conduction edge in SnO and the higher valence edge in SnO"}, "standard_errors": {}, "definitions": {"valence_offset_eV": "The film's valence edge less the substrate's.", "conduction_offset_eV": "The film's conduction edge less the substrate's.", "work_of_separation_J_per_m2": "The energy to part the interface into two relaxed slabs, with the film still strained.", "shortest_distance_across_A": "The shortest distance between an atom of the substrate and one of the film.", "interface_dipole_eV": "How far joining raises the film's levels against the substrate's, from where a common vacuum level puts them."}, "search": ["the learned potential PET-MAD, with D3's dispersion, relaxed 32 placings, and has a work of separation of 0.53 J/m² for this one", "KLaO₂ ends, before relaxing and in one cell of its face, in KLaO, O at 0.4 Å, KLaO at 2.8 Å", "SnO ends, before relaxing and in one cell of its face, in Sn, O₂ at 1.2 Å, Sn at 2.3 Å"], "other_endings": [], "bonding": "shortest distance across 3.63 Å (Sn–K, the film's atom first); contacts within 1.17 times their covalent radii and 0.7 Å of both atoms' shortest: Sn–K 3.6 per nm² at 3.63 Å, Sn–La 3.6 per nm² at 3.69 Å", "structure": {"cell_A": [[3.703, 0.0, 0.0], [0.0, 7.503, 0.0], [0.0, 0.0, 56.0]], "symbols": "O K La O O K La O O K La O O K La O O K La O O K La O O K La O Sn O O Sn Sn O O Sn Sn O O Sn Sn O O Sn Sn O O Sn Sn O O Sn Sn O O Sn Sn O O Sn Sn O O Sn Sn O O Sn", "substrate_atoms": 28, "positions_from_the_learned_potential_A": [[1.85, 6.31, 7.35], [0.0, 4.12, 7.26], [3.7, 0.26, 7.42], [1.85, 1.93, 7.6], [0.0, 0.55, 9.75], [1.85, 5.88, 10.02], [1.85, 2.17, 9.96], [3.7, 3.74, 10.2], [1.85, 2.35, 12.43], [3.7, 0.19, 12.63], [3.7, 3.94, 12.63], [1.85, 5.54, 12.82], [0.0, 4.18, 15.07], [1.85, 2.02, 15.26], [1.85, 5.77, 15.26], [3.7, 7.37, 15.46], [1.85, 6.01, 17.7], [3.7, 3.85, 17.9], [3.7, 0.1, 17.9], [1.85, 1.69, 18.09], [0.01, 0.27, 20.29], [1.87, 5.62, 20.53], [1.86, 1.88, 20.58], [0.01, 3.45, 20.74], [1.87, 2.08, 22.91], [0.01, 7.39, 23.25], [0.01, 3.73, 23.17], [1.87, 5.18, 23.13], [1.91, 1.84, 48.74], [1.91, 3.72, 47.57], [0.05, 1.84, 47.54], [0.05, 3.72, 46.38], [1.91, 1.84, 43.78], [1.91, 3.71, 42.62], [0.06, 1.84, 42.6], [0.06, 3.71, 41.44], [1.91, 1.84, 38.94], [1.91, 3.71, 37.78], [0.06, 1.84, 37.76], [0.06, 3.71, 36.59], [1.91, 1.84, 34.1], [1.91, 3.71, 32.94], [0.06, 1.84, 32.91], [0.06, 3.71, 31.75], [1.9, 1.85, 29.17], [1.89, 3.72, 27.97], [0.04, 1.86, 27.96], [0.04, 3.71, 26.8], [1.91, 5.59, 48.74], [1.91, 7.47, 47.57], [0.05, 5.59, 47.54], [0.05, 7.47, 46.38], [1.91, 5.59, 43.78], [1.91, 7.46, 42.62], [0.06, 5.59, 42.6], [0.06, 7.46, 41.44], [1.91, 5.59, 38.94], [1.91, 7.46, 37.78], [0.06, 5.59, 37.76], [0.06, 7.46, 36.59], [1.91, 5.59, 34.1], [1.91, 7.46, 32.94], [0.06, 5.59, 32.91], [0.06, 7.46, 31.75], [1.9, 5.59, 29.16], [1.89, 7.48, 27.99], [0.04, 5.59, 27.94], [0.04, 7.48, 26.82]], "relaxed_positions_A": [[1.85, 6.31, 7.35], [0.0, 4.12, 7.26], [3.7, 0.26, 7.42], [1.85, 1.93, 7.6], [0.0, 0.55, 9.75], [1.85, 5.88, 10.02], [1.85, 2.17, 9.96], [3.7, 3.74, 10.2], [1.85, 2.35, 12.43], [3.7, 0.19, 12.63], [3.7, 3.94, 12.63], [1.85, 5.54, 12.82], [0.0, 4.18, 15.07], [1.85, 2.02, 15.26], [1.85, 5.77, 15.26], [3.7, 7.37, 15.46], [1.85, 6.01, 17.7], [3.7, 3.85, 17.9], [3.7, 0.1, 17.9], [1.85, 1.69, 18.09], [0.0, 0.31, 20.34], [1.86, 5.65, 20.51], [1.85, 1.89, 20.56], [0.0, 3.51, 20.78], [1.86, 2.13, 22.94], [0.0, 7.43, 23.18], [0.0, 3.77, 23.13], [1.86, 5.24, 23.21], [1.89, 1.84, 48.69], [1.89, 3.72, 47.52], [0.04, 1.85, 47.49], [0.04, 3.72, 46.33], [1.9, 1.84, 43.74], [1.9, 3.72, 42.57], [0.04, 1.84, 42.55], [0.04, 3.72, 41.39], [1.9, 1.84, 38.89], [1.9, 3.72, 37.73], [0.04, 1.84, 37.71], [0.04, 3.72, 36.54], [1.9, 1.84, 34.05], [1.9, 3.72, 32.89], [0.04, 1.84, 32.87], [0.04, 3.72, 31.7], [1.9, 1.84, 29.17], [1.9, 3.72, 28.0], [0.04, 1.84, 27.99], [0.04, 3.71, 26.82], [1.89, 5.6, 48.69], [1.89, 7.47, 47.52], [0.04, 5.6, 47.49], [0.04, 7.47, 46.33], [1.9, 5.59, 43.74], [1.9, 7.47, 42.57], [0.04, 5.59, 42.55], [0.04, 7.47, 41.39], [1.9, 5.59, 38.89], [1.9, 7.47, 37.73], [0.04, 5.59, 37.71], [0.04, 7.47, 36.54], [1.9, 5.59, 34.05], [1.9, 7.47, 32.89], [0.04, 5.59, 32.87], [0.04, 7.47, 31.7], [1.9, 5.59, 29.16], [1.9, 7.47, 28.01], [0.04, 5.59, 27.97], [0.04, 7.47, 26.81]], "largest_force_eV_per_A": 0.056}, "notes_on_the_results": {"warnings": ["r²SCAN all but closes SnO's gap, so its edges are less sure."]}, "run_times": ["structure search with the learned potential PET-MAD and D3 (68 atoms): 171 s on 16 vCPUs (AMD EPYC).", "r²SCAN+rVV10 potentials and edges of a bulk crystal in our DFT code, 2 runs (4 atoms): 4 to 7 s each on 16 vCPUs (AMD EPYC, Intel Xeon).", "HSE06 band edges of a bulk crystal in our DFT code, 2 runs (4 atoms): 6 to 8 s each on 16 vCPUs (AMD EPYC).", "r²SCAN+rVV10 relaxation of a slab in our DFT code, 3 runs (28 to 68 atoms): 40 to 299 s each on 16 vCPUs (Intel Xeon).", "r²SCAN+rVV10 single point of a slab in our DFT code, 3 runs (28 to 68 atoms): 23 to 175 s each on 16 vCPUs (Intel Xeon)."]}